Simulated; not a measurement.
{"series": "Diffusion of Mn along grain boundaries of Ru (hcp)", "what_changes": "the boundary", "about": "These values are gathered from the members' own records, and the series may have further members that aren't given here. A pair of members is compared in the methods that have both. The methods disagree on it if two put it in opposite orders, each by more than any stated margin, and it's otherwise too close to tell if one is within that margin. Signs are counted likewise. A percentage is null where the mean size is within the margin. Agreement between methods doesn't show that they're right.", "quantities": [{"quantity": "activation energy in the easiest direction, in eV", "methods_and_checks": ["r²SCAN forms and saddles in the DFT code, from a learned potential's search, with the other methods as single points on those structures, scaled to their own lattices. They're at 0 K, with one defect in a small periodic cell. Each activation energy counts from the lowest state in its own cell, so a boundary that binds the mover can have a higher one than the crystal and still carry more. H, B, C, N and O were made to travel only as interstitials. This sort missed its lab check, of activation energies in metals. Differences between guests in one metal were off by 0.41 eV, or 148% of their measured size. Differences between metals' self-diffusion were off by 0.50 eV, or 54% of their measured size. Most guests' measurements are of the triple product, which includes segregation, and were compared with the route's top over the guest in the perfect crystal. The median of three of our higher-energy boundaries stood for a polycrystal. Each was taken in its easiest direction, though a real polycrystal needs the harder ones too."], "members": [{"member": "Σ13 (31-40)[0001] symmetric tilt boundary", "r²SCAN": 2.78, "PBEsol": 2.62, "RPBE": 2.44}, {"member": "(10-11)[1-210] symmetric tilt boundary", "r²SCAN": 3.87, "PBEsol": 4.36, "RPBE": 3.71}, {"member": "(11-22)[1-100] symmetric tilt boundary", "r²SCAN": 3.47, "PBEsol": 3.75, "RPBE": 3.23}, {"member": "(10-13)[1-210] symmetric tilt boundary", "r²SCAN": 3.04, "PBEsol": 3.28, "RPBE": 2.88}, {"member": "(10-12)[1-210] symmetric tilt boundary", "r²SCAN": 3.71, "PBEsol": 3.82, "RPBE": 3.51}, {"member": "(11-21)[1-100] symmetric tilt boundary", "r²SCAN": 3.21, "PBEsol": 3.31, "RPBE": 2.96}, {"member": "(20-21)[1-210] symmetric tilt boundary", "r²SCAN": 3.04, "RPBE": 2.69}, {"member": "Σ7 (0001) twist boundary", "r²SCAN": 3.37, "PBEsol": 3.77, "RPBE": 3.22}, {"member": "Σ7 (21-30)[0001] symmetric tilt boundary", "r²SCAN": 2.55, "RPBE": 2.09}, {"member": "(11-23)[1-100] symmetric tilt boundary", "r²SCAN": 2.14, "PBEsol": 1.8, "RPBE": 1.78}, {"member": "(21-31) twin boundary", "r²SCAN": 2.39, "PBEsol": 2.28, "RPBE": 2.08}, {"member": "(11-24)[1-100] symmetric tilt boundary", "r²SCAN": 2.51, "PBEsol": 2.32, "RPBE": 2.14}], "agreement": {"margin": 0.05, "RPBE against r²SCAN": {"on_each_member's_sign": {"agree": 12, "disagree": 0}, "on_each_pair's_order": {"agree": 62, "disagree": 0, "too_close_to_tell": 4}, "mean_difference": -0.279, "mean_absolute_difference_as_percent_of_the_mean_size": 9.3, "mean_absolute_difference_in_changes_between_members_as_percent_of_their_mean_size": 18.2}, "PBEsol against r²SCAN": {"on_each_member's_sign": {"agree": 10, "disagree": 0}, "on_each_pair's_order": {"agree": 41, "disagree": 0, "too_close_to_tell": 4}, "mean_difference": 0.082, "mean_absolute_difference_as_percent_of_the_mean_size": 7.9, "mean_absolute_difference_in_changes_between_members_as_percent_of_their_mean_size": 47.1}}}, {"quantity": "segregation energy of the lowest state, in eV (negative where it's bound)", "methods_and_checks": ["r²SCAN forms and saddles in the DFT code, from a learned potential's search, with the other methods as single points on those structures, scaled to their own lattices. They're at 0 K, with one defect in a small periodic cell. Each activation energy counts from the lowest state in its own cell, so a boundary that binds the mover can have a higher one than the crystal and still carry more. H, B, C, N and O were made to travel only as interstitials. This sort missed its lab check, of activation energies in metals. Differences between guests in one metal were off by 0.41 eV, or 148% of their measured size. Differences between metals' self-diffusion were off by 0.50 eV, or 54% of their measured size. Most guests' measurements are of the triple product, which includes segregation, and were compared with the route's top over the guest in the perfect crystal. The median of three of our higher-energy boundaries stood for a polycrystal. Each was taken in its easiest direction, though a real polycrystal needs the harder ones too."], "members": [{"member": "Σ13 (31-40)[0001] symmetric tilt boundary", "r²SCAN": -0.53, "PBEsol": -0.41, "RPBE": -0.36}, {"member": "(10-11)[1-210] symmetric tilt boundary", "r²SCAN": -0.24, "PBEsol": -0.32, "RPBE": -0.25}, {"member": "(11-22)[1-100] symmetric tilt boundary", "r²SCAN": -0.18, "PBEsol": -0.07, "RPBE": -0.09}, {"member": "(10-13)[1-210] symmetric tilt boundary", "r²SCAN": -0.32, "PBEsol": -0.18, "RPBE": -0.24}, {"member": "(10-12)[1-210] symmetric tilt boundary", "r²SCAN": -0.38, "PBEsol": -0.53, "RPBE": -0.41}, {"member": "(11-21)[1-100] symmetric tilt boundary", "r²SCAN": -0.37, "PBEsol": -0.24, "RPBE": -0.28}, {"member": "(20-21)[1-210] symmetric tilt boundary", "r²SCAN": -0.41, "RPBE": -0.22}, {"member": "Σ7 (0001) twist boundary", "r²SCAN": -0.33, "PBEsol": -0.12, "RPBE": -0.21}, {"member": "Σ7 (21-30)[0001] symmetric tilt boundary", "r²SCAN": -0.72, "RPBE": -0.43}, {"member": "(11-23)[1-100] symmetric tilt boundary", "r²SCAN": -0.62, "PBEsol": -0.2, "RPBE": -0.4}, {"member": "(21-31) twin boundary", "r²SCAN": -0.38, "PBEsol": -0.39, "RPBE": -0.32}, {"member": "(11-24)[1-100] symmetric tilt boundary", "r²SCAN": -0.39, "PBEsol": -0.37, "RPBE": -0.3}], "agreement": {"margin": 0.05, "RPBE against r²SCAN": {"on_each_member's_sign": {"agree": 12, "disagree": 0}, "on_each_pair's_order": {"agree": 38, "disagree": 0, "too_close_to_tell": 28}, "mean_difference": 0.113, "mean_absolute_difference_as_percent_of_the_mean_size": 29.6, "mean_absolute_difference_in_changes_between_members_as_percent_of_their_mean_size": 62.4}, "PBEsol against r²SCAN": {"on_each_member's_sign": {"agree": 10, "disagree": 0}, "on_each_pair's_order": {"agree": 19, "disagree": 9, "too_close_to_tell": 17}, "mean_difference": 0.091, "mean_absolute_difference_as_percent_of_the_mean_size": 37.2, "mean_absolute_difference_in_changes_between_members_as_percent_of_their_mean_size": 126.9}}}, {"quantity": "activation energy in the easiest direction less the perfect crystal's, in eV", "methods_and_checks": ["r²SCAN forms and saddles in the DFT code, from a learned potential's search, with the other methods as single points on those structures, scaled to their own lattices. They're at 0 K, with one defect in a small periodic cell. Each activation energy counts from the lowest state in its own cell, so a boundary that binds the mover can have a higher one than the crystal and still carry more. H, B, C, N and O were made to travel only as interstitials. This sort missed its lab check, of activation energies in metals. Differences between guests in one metal were off by 0.41 eV, or 148% of their measured size. Differences between metals' self-diffusion were off by 0.50 eV, or 54% of their measured size. Most guests' measurements are of the triple product, which includes segregation, and were compared with the route's top over the guest in the perfect crystal. The median of three of our higher-energy boundaries stood for a polycrystal. Each was taken in its easiest direction, though a real polycrystal needs the harder ones too."], "members": [{"member": "Σ13 (31-40)[0001] symmetric tilt boundary", "r²SCAN": -2.2, "PBEsol": -2.64, "RPBE": -2.19}, {"member": "(10-11)[1-210] symmetric tilt boundary", "r²SCAN": -1.11, "PBEsol": -0.91, "RPBE": -0.92}, {"member": "(11-22)[1-100] symmetric tilt boundary", "r²SCAN": -1.51, "PBEsol": -1.51, "RPBE": -1.41}, {"member": "(10-13)[1-210] symmetric tilt boundary", "r²SCAN": -1.93, "PBEsol": -1.98, "RPBE": -1.76}, {"member": "(10-12)[1-210] symmetric tilt boundary", "r²SCAN": -1.27, "PBEsol": -1.44, "RPBE": -1.12}, {"member": "(11-21)[1-100] symmetric tilt boundary", "r²SCAN": -1.77, "PBEsol": -1.95, "RPBE": -1.68}, {"member": "(20-21)[1-210] symmetric tilt boundary", "r²SCAN": -1.94, "RPBE": -1.94}, {"member": "Σ7 (0001) twist boundary", "r²SCAN": -1.61, "PBEsol": -1.49, "RPBE": -1.42}, {"member": "Σ7 (21-30)[0001] symmetric tilt boundary", "r²SCAN": -2.43, "RPBE": -2.54}, {"member": "(11-23)[1-100] symmetric tilt boundary", "r²SCAN": -2.84, "PBEsol": -3.46, "RPBE": -2.85}, {"member": "(21-31) twin boundary", "r²SCAN": -2.59, "PBEsol": -2.99, "RPBE": -2.56}, {"member": "(11-24)[1-100] symmetric tilt boundary", "r²SCAN": -2.47, "PBEsol": -2.94, "RPBE": -2.5}], "agreement": {"margin": 0.05, "RPBE against r²SCAN": {"on_each_member's_sign": {"agree": 12, "disagree": 0}, "on_each_pair's_order": {"agree": 62, "disagree": 0, "too_close_to_tell": 4}, "mean_difference": 0.065, "mean_absolute_difference_as_percent_of_the_mean_size": 4.6, "mean_absolute_difference_in_changes_between_members_as_percent_of_their_mean_size": 17.7}, "PBEsol against r²SCAN": {"on_each_member's_sign": {"agree": 10, "disagree": 0}, "on_each_pair's_order": {"agree": 41, "disagree": 0, "too_close_to_tell": 4}, "mean_difference": -0.201, "mean_absolute_difference_as_percent_of_the_mean_size": 13.7, "mean_absolute_difference_in_changes_between_members_as_percent_of_their_mean_size": 46.8}}}, {"quantity": "activation energy of that mover's dilute flux in the easiest direction less the perfect crystal's, in eV (with the segregation energy counted)", "methods_and_checks": ["r²SCAN forms and saddles in the DFT code, from a learned potential's search, with the other methods as single points on those structures, scaled to their own lattices. They're at 0 K, with one defect in a small periodic cell. Each activation energy counts from the lowest state in its own cell, so a boundary that binds the mover can have a higher one than the crystal and still carry more. H, B, C, N and O were made to travel only as interstitials. This sort missed its lab check, of activation energies in metals. Differences between guests in one metal were off by 0.41 eV, or 148% of their measured size. Differences between metals' self-diffusion were off by 0.50 eV, or 54% of their measured size. Most guests' measurements are of the triple product, which includes segregation, and were compared with the route's top over the guest in the perfect crystal. The median of three of our higher-energy boundaries stood for a polycrystal. Each was taken in its easiest direction, though a real polycrystal needs the harder ones too."], "members": [{"member": "Σ13 (31-40)[0001] symmetric tilt boundary", "r²SCAN": -2.73, "PBEsol": -3.06, "RPBE": -2.56}, {"member": "(10-11)[1-210] symmetric tilt boundary", "r²SCAN": -1.35, "PBEsol": -1.23, "RPBE": -1.17}, {"member": "(11-22)[1-100] symmetric tilt boundary", "r²SCAN": -1.69, "PBEsol": -1.59, "RPBE": -1.5}, {"member": "(10-13)[1-210] symmetric tilt boundary", "r²SCAN": -2.25, "PBEsol": -2.16, "RPBE": -1.99}, {"member": "(10-12)[1-210] symmetric tilt boundary", "r²SCAN": -1.65, "PBEsol": -1.97, "RPBE": -1.53}, {"member": "(11-21)[1-100] symmetric tilt boundary", "r²SCAN": -2.14, "PBEsol": -2.19, "RPBE": -1.96}, {"member": "(20-21)[1-210] symmetric tilt boundary", "r²SCAN": -2.35, "RPBE": -2.17}, {"member": "Σ7 (0001) twist boundary", "r²SCAN": -1.94, "PBEsol": -1.62, "RPBE": -1.62}, {"member": "Σ7 (21-30)[0001] symmetric tilt boundary", "r²SCAN": -3.15, "RPBE": -2.98}, {"member": "(11-23)[1-100] symmetric tilt boundary", "r²SCAN": -3.46, "PBEsol": -3.66, "RPBE": -3.26}, {"member": "(21-31) twin boundary", "r²SCAN": -2.97, "PBEsol": -3.38, "RPBE": -2.88}, {"member": "(11-24)[1-100] symmetric tilt boundary", "r²SCAN": -2.86, "PBEsol": -3.31, "RPBE": -2.8}], "agreement": {"margin": 0.05, "RPBE against r²SCAN": {"on_each_member's_sign": {"agree": 12, "disagree": 0}, "on_each_pair's_order": {"agree": 64, "disagree": 0, "too_close_to_tell": 2}, "mean_difference": 0.177, "mean_absolute_difference_as_percent_of_the_mean_size": 7.4, "mean_absolute_difference_in_changes_between_members_as_percent_of_their_mean_size": 9.7}, "PBEsol against r²SCAN": {"on_each_member's_sign": {"agree": 10, "disagree": 0}, "on_each_pair's_order": {"agree": 41, "disagree": 1, "too_close_to_tell": 3}, "mean_difference": -0.113, "mean_absolute_difference_as_percent_of_the_mean_size": 10.4, "mean_absolute_difference_in_changes_between_members_as_percent_of_their_mean_size": 38.8}}}]}